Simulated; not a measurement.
{"material": "R-3m Bi₂GeTe₄(0001) on Fm-3m Li₂O(111)", "family": "junctions of semiconductors and insulators", "design": {"substrate": "Li2O", "film": "Bi2GeTe4", "fit": 1}, "method": "One abrupt interface between two stoichiometric slabs in vacuum, at 0 K, with the film strained to the substrate. Indices are on the axes of each space group's standard setting. Each crystal was relaxed beforehand in r²SCAN+rVV10 in VASP. The learned potential PET-MAD ranked its faces and endings, and with D3 chose the arrangement, and but for magnetic metals and some other magnets set the film's thinning and inner displacements and each slab's far face, which DFT holds as they are. r²SCAN+rVV10 in our DFT code (PAW, 480 eV, dipole correction) relaxed up to 6 Å on each side of the interface, and the same atoms of each slab alone, for up to three pairs of endings. The values are those of the pair with the highest work of separation less the cost of its two cuts, which is the potential's less what the bare slabs gain in DFT. Band edges are those of the unstrained bulk crystals in HSE06, plus any spin–orbit shift, lined up by the atoms' potentials in each slab's middle, and followed to the interface along any field there. The spin–orbit shifts of Bi₂GeTe₄ are HSE06's own, on that build. They're how far the whole zone's edges move, against the mean potential, when the coupling is turned on.", "check_against_measurements": {"summary": "The valence offsets were compared with published measurements on 103 pairs, whatever face was measured, and the conduction offsets on 40, many of them derived from measured gaps. They were 0.91 and 0.93 eV off (root mean square). Half of the valence offsets were within 0.38 eV, but 19 missed by over 1 eV, and the worst by 3.9 eV. Sorted afterwards, those with a face that is said to be made neutral by a partly filled plane, or with a warning of a field, did no better than predicting no change, and those with a gap of over 6 eV were about 1.2 eV off. The work and the dipole are unchecked. About a fifth of the library was added after this comparison: most of its magnets, ordered alloys and semimetals, every crystal of over 24 atoms, and those with Pr, Nd or a noble gas.", "properties": {"valence offset": {"bar": "missed, with a mean error in a change of 0.92 eV, against a bar of 0.35 and 1.76 for predicting no change", "least_change_taken_as_resolved": "0.95 eV"}, "conduction offset": {"bar": "missed, with a mean error in a change of 0.70 eV, against a bar of 0.35 and 1.42 for predicting no change", "least_change_taken_as_resolved": "0.95 eV"}}}, "known_limit": "Our DFT code often warns that a k-mesh, which is shifted off Γ, lacks the crystal's symmetry. For 107 bulk crystals with that warning, the HSE06 gaps were within 0.1 eV of VASP's. Its effect on the slabs is untested.", "warnings": ["Nothing tests how far the two crystals would react in time, or whether this interface could be grown. Other faces, endings or oxygen contents can give very different values."], "caution": "Some of these results are doubtful; see the notes after them.", "substrate": {"formula": "Li2O", "space_group": "Fm-3m", "lattice_lengths_A": [4.565, 4.565, 4.565], "face": "(111)", "cells_in_the_ending": 1, "outer_planes_before_relaxing": "Li, O at 0.7 Å, Li at 1.3 Å, Li at 2.6 Å", "on_the_relaxed_bare_face": "each element's outermost atom lies at a depth of 0.0 Å for Li and 0.6 Å for O", "hse06_gap_eV": 6.67, "r2scan_rvv10_gap_without_spin_orbit_coupling_eV": 5.72, "spin_orbit_coupling_included": false, "bare_ionisation_energy_eV": 4.97, "bare_electron_affinity_eV": -1.69}, "film": {"formula": "Bi2GeTe4", "space_group": "R-3m", "lattice_lengths_A": [4.333, 4.333, 42.277], "face": "(0001)", "cells_in_the_ending": 1, "outer_planes_before_relaxing": "Te, Bi at 1.7 Å", "on_the_relaxed_bare_face": "each element's outermost atom lies at a depth of 0.0 Å for Te, 1.8 Å for Bi and 5.6 Å for Ge", "note": "The lattice lengths are the unstrained crystal's, and the bare levels the strained film's.", "hse06_gap_eV": 0.11, "r2scan_rvv10_gap_without_spin_orbit_coupling_eV": 0.88, "spin_orbit_coupling_included": true, "bare_ionisation_energy_eV": 5.1, "bare_electron_affinity_eV": 4.99}, "fit": "4 cells of Bi₂GeTe₄(0001) on 7 of Li₂O(111), with [2-1-10] along [2-31], in 63.2 Å² and 203 atoms; the film is strained by −1.5% and −1.5% in the plane and +2.0% along its normal", "values": {"valence_offset_eV": 0.39, "conduction_offset_eV": -6.17, "work_of_separation_J_per_m2": 0.29, "shortest_distance_across_A": 2.88, "interface_dipole_eV": 0.52, "alignment": "straddling (type I), with the lower conduction edge in Bi₂GeTe₄ and the higher valence edge in Bi₂GeTe₄"}, "standard_errors": {}, "definitions": {"valence_offset_eV": "The film's valence edge less the substrate's.", "conduction_offset_eV": "The film's conduction edge less the substrate's.", "work_of_separation_J_per_m2": "The energy to part the interface into two relaxed slabs, with the film still strained.", "shortest_distance_across_A": "The shortest distance between an atom of the substrate and one of the film.", "interface_dipole_eV": "How far joining raises the film's levels against the substrate's, from where a common vacuum level puts them."}, "search": ["the learned potential PET-MAD, with D3's dispersion, relaxed 32 placings, and has a work of separation of 0.50 J/m² for this one", "Li₂O ends, before relaxing and in one cell of its face, in Li, O at 0.7 Å, Li at 1.3 Å, Li at 2.6 Å", "Bi₂GeTe₄ ends, before relaxing and in one cell of its face, in Te, Bi at 1.7 Å"], "other_endings": [], "bonding": "shortest distance across 2.88 Å (Te–Li, the film's atom first); contacts within 1.17 times their covalent radii and 0.7 Å of both atoms' shortest: Te–Li 1.6 per nm² at 2.88 Å", "structure": {"cell_A": [[-1.614, 8.386, 0.0], [-6.455, -5.591, 0.0], [0.0, 0.0, 60.48]], "symbols": "Li O Li Li O Li Li O Li Li O Li Li O Li Li O Li Li O Li Li O Li Li O Li Li O Li Li O Li Li O Li Li O Li Li O Li Li O Li Li O Li Li O Li Li O Li Li O Li Li O Li Li O Li Li O Li Li O Li Li O Li Li O Li Li O Li Li O Li Li O Li Li O Li Li O Li Li O Li Li O Li Li O Li Li O Li Li O Li Li O Li Li O Li Li O Li Li O Li Li O Li Li O Li Li O Li Li O Li Li O Li Li O Li Li O Li Li O Li Li O Li Li O Li Te Bi Te Ge Te Bi Te Te Bi Te Ge Te Bi Te Te Bi Te Ge Te Bi Te Te Bi Te Ge Te Bi Te Te Bi Te Ge Te Bi Te Te Bi Te Ge Te Bi Te Te Bi Te Ge Te Bi Te Te Bi Te Ge Te Bi Te", "substrate_atoms": 147, "positions_from_the_learned_potential_A": [[-4.84, -0.93, 7.59], [-6.45, -0.0, 8.22], [-3.22, -1.86, 8.88], [-6.46, -0.0, 10.19], [-3.22, -1.86, 10.84], [-4.84, -0.93, 11.49], [-3.23, -1.86, 12.8], [-4.84, -0.93, 13.46], [-6.46, 0.0, 14.11], [-4.84, -0.93, 15.43], [-6.46, 0.0, 16.09], [-3.23, -1.86, 16.75], [-6.46, 0.0, 18.07], [-3.23, -1.86, 18.73], [-4.84, -0.93, 19.39], [-3.22, -1.86, 20.7], [-4.84, -0.93, 21.33], [-6.46, -0.0, 22.01], [-4.84, -0.94, 23.32], [-4.85, -2.79, 23.94], [-3.22, -1.85, 24.63], [-6.45, 1.86, 7.59], [-8.07, 2.79, 8.22], [-4.84, 0.93, 8.88], [-1.61, 8.38, 10.19], [-4.84, 0.93, 10.84], [-6.45, 1.86, 11.49], [-4.84, 0.93, 12.8], [-6.46, 1.86, 13.46], [-8.07, 2.8, 14.11], [-6.46, 1.86, 15.43], [-8.07, 2.8, 16.09], [-4.84, 0.93, 16.75], [-8.07, 2.8, 18.07], [-4.84, 0.93, 18.73], [-6.46, 1.86, 19.39], [-4.84, 0.93, 20.7], [-6.46, 1.86, 21.33], [-1.61, 8.38, 22.0], [-6.46, 1.87, 23.32], [-6.46, -0.0, 23.94], [-4.85, 0.93, 24.58], [-3.23, 1.86, 7.59], [-4.84, 2.79, 8.22], [-1.61, 0.93, 8.88], [-4.84, 2.79, 10.19], [-1.61, 0.93, 10.84], [-3.23, 1.86, 11.49], [-1.61, 0.93, 12.8], [-3.23, 1.86, 13.46], [-4.84, 2.8, 14.11], [-3.23, 1.86, 15.43], [-4.84, 2.8, 16.09], [-1.61, 0.93, 16.75], [-4.84, 2.8, 18.07], [-1.61, 0.93, 18.73], [-3.23, 1.86, 19.39], [-1.61, 0.93, 20.7], [-3.23, 1.86, 21.33], [-4.84, 2.8, 22.0], [-3.22, 1.87, 23.32], [-3.22, 0.0, 23.94], [-1.62, 0.93, 24.62], [-4.84, 4.66, 7.59], [-4.84, -2.8, 8.22], [-3.22, 3.73, 8.88], [-4.84, -2.8, 10.19], [-3.22, 3.73, 10.84], [-4.84, 4.66, 11.49], [-3.23, 3.73, 12.8], [-4.84, 4.66, 13.46], [-4.84, -2.8, 14.11], [-4.84, 4.66, 15.43], [-4.84, -2.8, 16.09], [-3.23, 3.73, 16.75], [-4.84, -2.8, 18.07], [-3.23, 3.73, 18.73], [-4.84, 4.66, 19.39], [-3.23, 3.73, 20.7], [-4.84, 4.66, 21.33], [-4.84, -2.8, 22.0], [-4.85, 4.66, 23.34], [-4.84, 2.8, 23.94], [-3.24, 3.72, 24.63], [-6.45, -3.73, 7.59], [-1.61, 2.79, 8.22], [-6.45, 3.73, 8.88], [-1.61, 2.79, 10.19], [-6.45, 3.73, 10.84], [-6.45, -3.73, 11.49], [-6.46, 3.73, 12.8], [-6.46, -3.73, 13.46], [-1.61, 2.8, 14.11], [-6.46, -3.73, 15.43], [-1.61, 2.8, 16.09], [-6.46, 3.73, 16.75], [-1.61, 2.8, 18.07], [-6.46, 3.73, 18.73], [-6.46, -3.73, 19.39], [-6.46, 3.73, 20.7], [-6.46, -3.73, 21.32], [-1.62, 2.8, 21.99], [-6.45, -3.72, 23.32], [-8.06, 2.8, 23.93], [-6.46, 3.72, 24.62], [-1.61, 4.66, 7.59], [-3.23, 5.59, 8.22], [-6.45, -1.86, 8.88], [-3.23, 5.59, 10.19], [-6.45, -1.86, 10.84], [-1.61, 4.66, 11.49], [-6.46, -1.86, 12.8], [-1.61, 4.66, 13.46], [-3.23, 5.59, 14.11], [-1.61, 4.66, 15.43], [-3.23, 5.59, 16.09], [-6.46, -1.86, 16.75], [-3.23, 5.59, 18.07], [-6.46, -1.86, 18.73], [-1.61, 4.66, 19.39], [-6.45, -1.86, 20.7], [-1.62, 4.66, 21.33], [-3.22, 5.59, 22.01], [-1.62, 4.66, 23.33], [-1.62, 2.79, 23.93], [-6.46, -1.86, 24.61], [-1.61, -0.93, 7.59], [-3.23, -0.0, 8.22], [-1.61, 6.52, 8.88], [-3.23, -0.0, 10.19], [-1.61, 6.52, 10.84], [-1.61, -0.93, 11.49], [-1.61, 6.52, 12.8], [-1.61, -0.93, 13.46], [-3.23, -0.0, 14.11], [-1.61, -0.93, 15.43], [-3.23, -0.0, 16.09], [-1.61, 6.52, 16.75], [-3.23, -0.0, 18.07], [-1.61, 6.52, 18.73], [-1.61, -0.93, 19.39], [-1.61, 6.52, 20.69], [-1.61, -0.93, 21.33], [-3.23, 0.0, 22.0], [-1.61, -0.93, 23.33], [-3.23, 5.59, 23.96], [-1.61, 6.51, 24.63], [-6.45, -3.76, 52.89], [-4.84, 0.9, 51.12], [-2.42, 1.36, 48.98], [-6.45, -3.77, 47.33], [-4.84, 0.9, 45.66], [-2.42, 1.36, 43.53], [-6.45, -3.76, 41.76], [-1.61, 3.69, 38.51], [-2.42, 1.36, 36.74], [-6.45, -3.76, 34.62], [-0.8, -0.51, 32.95], [-2.4, 1.35, 31.27], [-6.44, -3.77, 29.13], [-0.83, -0.51, 27.36], [-4.03, 3.23, 52.89], [-0.8, -0.5, 51.12], [-6.45, 2.76, 48.98], [-4.03, 3.22, 47.33], [-0.81, -0.5, 45.66], [-6.45, 2.76, 43.53], [-4.03, 3.22, 41.76], [-4.03, -3.3, 38.51], [-6.45, 2.76, 36.74], [-4.03, 3.22, 34.62], [-4.84, 0.89, 32.95], [-6.44, 2.78, 31.28], [-4.01, 3.23, 29.18], [-4.84, 0.9, 27.44], [-7.26, 0.43, 52.89], [-4.03, -3.3, 51.12], [-3.23, 5.56, 48.98], [-7.26, 0.43, 47.33], [-4.03, -3.3, 45.66], [-3.23, 5.55, 43.53], [-7.26, 0.43, 41.76], [-0.8, -0.5, 38.51], [-3.22, 5.55, 36.74], [-7.26, 0.43, 34.62], [-1.61, 3.69, 32.95], [-3.22, 5.56, 31.31], [-7.27, 0.43, 29.17], [-1.59, 3.73, 27.37], [-3.23, -0.97, 52.89], [-1.61, 3.69, 51.12], [-5.65, -1.43, 48.98], [-3.22, -0.97, 47.33], [-1.61, 3.69, 45.66], [-5.65, -1.44, 43.53], [-3.23, -0.97, 41.76], [-4.84, 0.89, 38.51], [-5.65, -1.44, 36.74], [-3.23, -0.97, 34.62], [-4.03, -3.3, 32.95], [-5.66, -1.43, 31.27], [-3.21, -0.98, 29.17], [-4.0, -3.33, 27.37]], "relaxed_positions_A": [[-4.84, -0.93, 7.59], [-6.45, -0.0, 8.22], [-3.22, -1.86, 8.88], [-6.46, -0.0, 10.19], [-3.22, -1.86, 10.84], [-4.84, -0.93, 11.49], [-3.23, -1.86, 12.8], [-4.84, -0.93, 13.46], [-6.46, 0.0, 14.11], [-4.84, -0.93, 15.43], [-6.46, 0.0, 16.09], [-3.23, -1.86, 16.75], [-6.46, 0.0, 18.07], [-3.23, -1.86, 18.73], [-4.84, -0.93, 19.39], [-3.23, -1.86, 20.7], [-4.84, -0.93, 21.35], [-6.46, -0.0, 22.01], [-4.84, -0.94, 23.33], [-4.84, -2.79, 23.99], [-3.22, -1.85, 24.65], [-6.45, 1.86, 7.59], [-8.07, 2.79, 8.22], [-4.84, 0.93, 8.88], [-1.61, 8.38, 10.19], [-4.84, 0.93, 10.84], [-6.45, 1.86, 11.49], [-4.84, 0.93, 12.8], [-6.46, 1.86, 13.46], [-8.07, 2.8, 14.11], [-6.46, 1.86, 15.43], [-8.07, 2.8, 16.09], [-4.84, 0.93, 16.75], [-8.07, 2.8, 18.07], [-4.84, 0.93, 18.73], [-6.46, 1.86, 19.39], [-4.84, 0.93, 20.7], [-6.46, 1.86, 21.35], [-1.62, 8.39, 22.01], [-6.46, 1.86, 23.33], [-6.46, -0.0, 23.98], [-4.84, 0.93, 24.6], [-3.23, 1.86, 7.59], [-4.84, 2.79, 8.22], [-1.61, 0.93, 8.88], [-4.84, 2.79, 10.19], [-1.61, 0.93, 10.84], [-3.23, 1.86, 11.49], [-1.61, 0.93, 12.8], [-3.23, 1.86, 13.46], [-4.84, 2.8, 14.11], [-3.23, 1.86, 15.43], [-4.84, 2.8, 16.09], [-1.61, 0.93, 16.75], [-4.84, 2.8, 18.07], [-1.61, 0.93, 18.73], [-3.23, 1.86, 19.39], [-1.61, 0.93, 20.7], [-3.23, 1.86, 21.35], [-4.84, 2.8, 22.01], [-3.22, 1.87, 23.33], [-3.22, 0.0, 23.98], [-1.62, 0.93, 24.64], [-4.84, 4.66, 7.59], [-4.84, -2.8, 8.22], [-3.22, 3.73, 8.88], [-4.84, -2.8, 10.19], [-3.22, 3.73, 10.84], [-4.84, 4.66, 11.49], [-3.23, 3.73, 12.8], [-4.84, 4.66, 13.46], [-4.84, -2.8, 14.11], [-4.84, 4.66, 15.43], [-4.84, -2.8, 16.09], [-3.23, 3.73, 16.75], [-4.84, -2.8, 18.07], [-3.23, 3.73, 18.73], [-4.84, 4.66, 19.39], [-3.23, 3.73, 20.7], [-4.84, 4.66, 21.35], [-4.84, -2.8, 22.01], [-4.84, 4.66, 23.34], [-4.84, 2.8, 23.98], [-3.24, 3.73, 24.65], [-6.45, -3.73, 7.59], [-1.61, 2.79, 8.22], [-6.45, 3.73, 8.88], [-1.61, 2.79, 10.19], [-6.45, 3.73, 10.84], [-6.45, -3.73, 11.49], [-6.46, 3.73, 12.8], [-6.46, -3.73, 13.46], [-1.61, 2.8, 14.11], [-6.46, -3.73, 15.43], [-1.61, 2.8, 16.09], [-6.46, 3.73, 16.75], [-1.61, 2.8, 18.07], [-6.46, 3.73, 18.73], [-6.46, -3.73, 19.39], [-6.46, 3.73, 20.7], [-6.46, -3.73, 21.35], [-1.61, 2.8, 22.01], [-6.46, -3.73, 23.34], [-8.07, 2.8, 23.99], [-6.45, 3.72, 24.64], [-1.61, 4.66, 7.59], [-3.23, 5.59, 8.22], [-6.45, -1.86, 8.88], [-3.23, 5.59, 10.19], [-6.45, -1.86, 10.84], [-1.61, 4.66, 11.49], [-6.46, -1.86, 12.8], [-1.61, 4.66, 13.46], [-3.23, 5.59, 14.11], [-1.61, 4.66, 15.43], [-3.23, 5.59, 16.09], [-6.46, -1.86, 16.75], [-3.23, 5.59, 18.07], [-6.46, -1.86, 18.73], [-1.61, 4.66, 19.39], [-6.46, -1.86, 20.7], [-1.62, 4.66, 21.35], [-3.23, 5.59, 22.02], [-1.62, 4.65, 23.34], [-1.62, 2.79, 23.99], [-6.45, -1.86, 24.64], [-1.61, -0.93, 7.59], [-3.23, -0.0, 8.22], [-1.61, 6.52, 8.88], [-3.23, -0.0, 10.19], [-1.61, 6.52, 10.84], [-1.61, -0.93, 11.49], [-1.61, 6.52, 12.8], [-1.61, -0.93, 13.46], [-3.23, 0.0, 14.11], [-1.61, -0.93, 15.43], [-3.23, 0.0, 16.09], [-1.61, 6.52, 16.75], [-3.23, 0.0, 18.07], [-1.61, 6.52, 18.73], [-1.61, -0.93, 19.39], [-1.61, 6.52, 20.7], [-1.61, -0.93, 21.35], [-3.23, -0.0, 22.01], [-1.61, -0.93, 23.34], [-3.23, 5.59, 24.0], [-1.61, 6.51, 24.65], [-6.44, -3.75, 52.93], [-4.83, 0.91, 51.16], [-2.41, 1.38, 49.02], [-6.44, -3.75, 47.37], [-4.83, 0.91, 45.7], [-2.41, 1.37, 43.57], [-6.44, -3.75, 41.8], [-1.6, 3.7, 38.55], [-2.41, 1.37, 36.78], [-6.44, -3.75, 34.66], [-0.79, -0.49, 32.99], [-2.41, 1.35, 31.31], [-6.44, -3.75, 29.18], [-0.82, -0.51, 27.4], [-4.02, 3.24, 52.93], [-0.79, -0.48, 51.16], [-6.44, 2.78, 49.02], [-4.02, 3.24, 47.37], [-0.79, -0.49, 45.7], [-6.44, 2.77, 43.57], [-4.02, 3.24, 41.8], [-4.02, -3.28, 38.55], [-6.44, 2.77, 36.78], [-4.02, 3.24, 34.66], [-4.83, 0.91, 32.99], [-6.44, 2.77, 31.31], [-4.02, 3.25, 29.21], [-4.83, 0.89, 27.48], [-7.25, 0.45, 52.93], [-4.02, -3.28, 51.16], [-3.21, 5.57, 49.02], [-7.25, 0.44, 47.37], [-4.02, -3.28, 45.7], [-3.21, 5.57, 43.57], [-7.25, 0.44, 41.8], [-0.79, -0.49, 38.55], [-3.21, 5.57, 36.78], [-7.25, 0.44, 34.66], [-1.6, 3.7, 32.99], [-3.22, 5.55, 31.33], [-7.26, 0.44, 29.21], [-1.6, 3.7, 27.4], [-3.21, -0.95, 52.93], [-1.6, 3.71, 51.16], [-5.64, -1.42, 49.02], [-3.21, -0.96, 47.37], [-1.6, 3.71, 45.7], [-5.64, -1.42, 43.57], [-3.21, -0.95, 41.8], [-4.83, 0.91, 38.55], [-5.63, -1.42, 36.78], [-3.21, -0.95, 34.66], [-4.02, -3.29, 32.99], [-5.65, -1.44, 31.31], [-3.2, -0.96, 29.21], [-4.01, -3.32, 27.4]], "largest_force_eV_per_A": 0.036}, "notes_on_the_results": {"warnings": ["Spin–orbit coupling may close or invert Bi₂GeTe₄'s gap, so its edges may be out by a few tenths of an eV.", "The comparison with measurements had no search of the whole zone, and took every spin–orbit shift from r²SCAN, so it doesn't test how the edges of Bi₂GeTe₄ are found here."]}, "run_times": ["structure search with the learned potential PET-MAD and D3 (203 atoms): 431 s on 16 vCPUs (AMD EPYC).", "r²SCAN+rVV10 potentials and edges of a bulk crystal in our DFT code, 2 runs (3 to 7 atoms): 4 to 7 s each on 16 vCPUs (AMD EPYC).", "HSE06 band edges of a bulk crystal in our DFT code, 2 runs (3 to 7 atoms): 4 to 14 s each on 16 vCPUs (AMD EPYC).", "r²SCAN+rVV10 relaxation of a slab in our DFT code, 3 runs (56 to 203 atoms): 29 to 515 s each on 16 vCPUs (AMD EPYC, Intel Xeon).", "r²SCAN+rVV10 single point of a slab in our DFT code, 3 runs (56 to 203 atoms): 44 to 540 s each on 16 vCPUs (AMD EPYC, Intel Xeon).", "HSE06 band edges of Li₂O, at listed points and over the zone, in our DFT code (3 atoms): 7 s on 16 vCPUs (AMD EPYC).", "HSE06 band edges of Bi₂GeTe₄, at listed points and over the zone, in our DFT code (7 atoms): 21 s on 16 vCPUs (Intel Xeon).", "HSE06 band edges of Bi₂GeTe₄ over the zone, without and with spin–orbit coupling, each started from r²SCAN, in our DFT code (7 atoms): 93 s on 16 vCPUs (Intel Xeon)."]}